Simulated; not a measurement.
{"series": "Single impacts of He at 12 eV on bare Si(100), with buckled dimers (p(2×2)), along the normal", "what_changes": "the aim", "about": "These values are gathered from the members' own records, and the series may have further members that aren't given here. A pair of members is compared in the methods that have both. The methods disagree on it if two put it in opposite orders, each by more than any stated margin, and it's otherwise too close to tell if one is within that margin. Signs are counted likewise. A percentage is null where the mean size is within the margin. Agreement between methods doesn't show that they're right.", "quantities": [{"quantity": "the share of its energy that the projectile takes away, in %", "methods_and_checks": ["Each value is from one trajectory of a neutral atom into a slab at rest, by Born–Oppenheimer dynamics in VASP in the functional that is named. It hasn't been checked against measurements. The periodic cells are small, which can change what leaves and the damage. Such cells were tested against much larger ones with Ar, on a learned potential. Where either cell lost an atom off its top, both lost as many in about 70%. The counts of broken bonds differed by 28% of their mean. Bonds are judged by distance."], "members": [{"member": "a point 0.1 Å from the middle of the widest gap between the top atoms", "note": "In r²SCAN: The He is reflected, and keeps 7.88 eV (65.7% of its energy). Nothing else leaves within 100 fs. No bond is left broken or new.", "r²SCAN": 65.7}, {"member": "point 1 of an evenly scattered sequence", "note": "In r²SCAN: The He is reflected, and keeps 8.73 eV (72.7% of its energy). Nothing else leaves within 110 fs. No bond is left broken or new.", "r²SCAN": 72.7}]}, {"quantity": "the projectile's greatest depth beneath the host's highest atom, in Å", "methods_and_checks": ["Each value is from one trajectory of a neutral atom into a slab at rest, by Born–Oppenheimer dynamics in VASP in the functional that is named. It hasn't been checked against measurements."], "members": [{"member": "a point 0.1 Å from the middle of the widest gap between the top atoms", "r²SCAN": 1.7}, {"member": "point 1 of an evenly scattered sequence", "r²SCAN": 1.41}]}, {"quantity": "the greatest kinetic energy of any of the slab's atoms, in eV", "methods_and_checks": ["Each value is from one trajectory of a neutral atom into a slab at rest, by Born–Oppenheimer dynamics in VASP in the functional that is named. It hasn't been checked against measurements."], "members": [{"member": "a point 0.1 Å from the middle of the widest gap between the top atoms", "r²SCAN": 3.0}, {"member": "point 1 of an evenly scattered sequence", "r²SCAN": 0.84}]}, {"quantity": "the potential energy at the step with the greatest force on the projectile, in eV", "methods_and_checks": ["Single points in VASP on structures from one r²SCAN trajectory for each member, counted from the slab at rest and the projectile far away. All the methods share those structures, and what an impact leaves is partly chance, so their agreement doesn't make a jump between members a trend. No such energy has been checked against a measurement."], "members": [{"member": "a point 0.1 Å from the middle of the widest gap between the top atoms", "r²SCAN": 10.67, "r²SCAN+rVV10": 10.63, "PBEsol": 10.38, "RPBE": 10.97}, {"member": "point 1 of an evenly scattered sequence", "r²SCAN": 5.99, "r²SCAN+rVV10": 5.95, "PBEsol": 5.63, "RPBE": 6.19}], "agreement": {"margin": 0.2, "all methods": {"on_each_member's_sign": {"agree": 2, "disagree": 0}, "on_each_pair's_order": {"agree": 1, "disagree": 0}}, "r²SCAN+rVV10 against r²SCAN": {"on_each_member's_sign": {"agree": 2, "disagree": 0}, "on_each_pair's_order": {"agree": 1, "disagree": 0}, "mean_difference": -0.04, "mean_absolute_difference_as_percent_of_the_mean_size": 0.5, "mean_absolute_difference_in_changes_between_members_as_percent_of_their_mean_size": 0.0}, "PBEsol against r²SCAN": {"on_each_member's_sign": {"agree": 2, "disagree": 0}, "on_each_pair's_order": {"agree": 1, "disagree": 0}, "mean_difference": -0.325, "mean_absolute_difference_as_percent_of_the_mean_size": 3.9, "mean_absolute_difference_in_changes_between_members_as_percent_of_their_mean_size": 1.5}, "RPBE against r²SCAN": {"on_each_member's_sign": {"agree": 2, "disagree": 0}, "on_each_pair's_order": {"agree": 1, "disagree": 0}, "mean_difference": 0.25, "mean_absolute_difference_as_percent_of_the_mean_size": 3.0, "mean_absolute_difference_in_changes_between_members_as_percent_of_their_mean_size": 2.1}}}]}